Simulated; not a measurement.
{"series": "Paramagnetic pairs with N on a site of O in anatase TiO₂, at the charge +1", "what_changes": "its partner (a small v is a vacancy)", "about": "These values are gathered from the members' own records, and the series may have further members that aren't given here. A pair of members is compared in the methods that have both. The methods disagree on it if two put it in opposite orders, each by more than any stated margin, and it's otherwise too close to tell if one is within that margin. Signs are counted likewise. A percentage is null where the mean size is within the margin. Agreement between methods doesn't show that they're right.", "quantities": [{"quantity": "the principal hyperfine coupling of ¹⁷O, for the shell and along the axis where it's largest in HSE06, in MHz", "methods_and_checks": ["These are calculated by DFT in VASP, in HSE06, a dielectric-dependent PBE0, r²SCAN and PBEsol, all at HSE06's static structure, with no spin–orbit coupling. Even in the hybrids, a small isotropic part can be off by tens of per cent or more for that reason, as each record's tests on radicals show. Each cell has one k-point. For the same spin density a coupling goes as 1/S. Against measured couplings, HSE06's median error in size was 7% for nuclei other than transition-metal guests' own, which passed our check, and 39% for those, which missed it: d³ and d⁵ ions were too small, and the d⁷ and d⁸ ions of Co, Ni and Cu too large."], "members": [{"member": "Al_Ti, S = 1/2", "HSE06": -138.0, "DD-PBE0": -131.0, "r²SCAN": -147.0, "PBEsol": -115.0}, {"member": "F_O, S = 1/2", "note": "never the lowest charge", "HSE06": -22.9, "DD-PBE0": -23.2, "r²SCAN": -26.6, "PBEsol": -24.6}, {"member": "H_i, S = 1/2", "note": "never the lowest charge", "HSE06": -32.4, "DD-PBE0": -32.3, "r²SCAN": -35.6, "PBEsol": -32.4}, {"member": "N_O, S = 1/2", "note": "the PAW file's error in its metal's a is large; never the lowest charge", "HSE06": -8.13, "DD-PBE0": -7.61, "r²SCAN": -9.38, "PBEsol": -5.96}, {"member": "Y_Ti, S = 1/2", "HSE06": -138.0, "DD-PBE0": -132.0, "r²SCAN": -148.0, "PBEsol": -119.0}], "agreement": {"margin": 1.0, "all methods": {"on_each_member's_sign": {"agree": 5, "disagree": 0}, "on_each_pair's_order": {"agree": 9, "disagree": 0, "too_close_to_tell": 1}}, "DD-PBE0 against HSE06": {"on_each_member's_sign": {"agree": 5, "disagree": 0}, "on_each_pair's_order": {"agree": 9, "disagree": 0, "too_close_to_tell": 1}, "mean_difference": 2.66, "mean_absolute_difference_as_percent_of_the_mean_size": 4.1, "mean_absolute_difference_in_changes_between_members_as_percent_of_their_mean_size": 5.5}, "r²SCAN against HSE06": {"on_each_member's_sign": {"agree": 5, "disagree": 0}, "on_each_pair's_order": {"agree": 9, "disagree": 0, "too_close_to_tell": 1}, "mean_difference": -5.43, "mean_absolute_difference_as_percent_of_the_mean_size": 8.0, "mean_absolute_difference_in_changes_between_members_as_percent_of_their_mean_size": 6.2}, "PBEsol against HSE06": {"on_each_member's_sign": {"agree": 5, "disagree": 0}, "on_each_pair's_order": {"agree": 9, "disagree": 0, "too_close_to_tell": 1}, "mean_difference": 8.49, "mean_absolute_difference_as_percent_of_the_mean_size": 13.5, "mean_absolute_difference_in_changes_between_members_as_percent_of_their_mean_size": 18.2}}}, {"quantity": "the principal hyperfine coupling of ⁴⁷Ti, for the shell and along the axis where it's largest in HSE06, in MHz", "methods_and_checks": ["These are calculated by DFT in VASP, in HSE06, a dielectric-dependent PBE0, r²SCAN and PBEsol, all at HSE06's static structure, with no spin–orbit coupling. Even in the hybrids, a small isotropic part can be off by tens of per cent or more for that reason, as each record's tests on radicals show. Each cell has one k-point. For the same spin density a coupling goes as 1/S. Against measured couplings, HSE06's median error in size was 7% for nuclei other than transition-metal guests' own, which passed our check, and 39% for those, which missed it: d³ and d⁵ ions were too small, and the d⁷ and d⁸ ions of Co, Ni and Cu too large."], "members": [{"member": "Al_Ti, S = 1/2", "HSE06": 6.17, "DD-PBE0": 6.26, "r²SCAN": 7.34, "PBEsol": 7.0}, {"member": "F_O, S = 1/2", "note": "never the lowest charge", "HSE06": 5.9, "DD-PBE0": 5.71, "r²SCAN": 7.44, "PBEsol": 5.2}, {"member": "H_i, S = 1/2", "note": "never the lowest charge", "HSE06": 3.5, "DD-PBE0": 3.07, "r²SCAN": 5.49, "PBEsol": 2.18}, {"member": "N_O, S = 1/2", "note": "the PAW file's error in its metal's a is large; never the lowest charge", "HSE06": 14.9, "DD-PBE0": 15.3, "r²SCAN": 12.5, "PBEsol": 13.6}, {"member": "Y_Ti, S = 1/2", "HSE06": 4.18, "DD-PBE0": 3.9, "r²SCAN": 6.0, "PBEsol": 3.74}], "agreement": {"margin": 1.0, "all methods": {"on_each_member's_sign": {"agree": 5, "disagree": 0}, "on_each_pair's_order": {"agree": 8, "disagree": 0, "too_close_to_tell": 2}}, "DD-PBE0 against HSE06": {"on_each_member's_sign": {"agree": 5, "disagree": 0}, "on_each_pair's_order": {"agree": 8, "disagree": 0, "too_close_to_tell": 2}, "mean_difference": -0.082, "mean_absolute_difference_as_percent_of_the_mean_size": 4.0, "mean_absolute_difference_in_changes_between_members_as_percent_of_their_mean_size": 8.2}, "r²SCAN against HSE06": {"on_each_member's_sign": {"agree": 5, "disagree": 0}, "on_each_pair's_order": {"agree": 8, "disagree": 0, "too_close_to_tell": 2}, "mean_difference": 0.824, "mean_absolute_difference_as_percent_of_the_mean_size": 25.7, "mean_absolute_difference_in_changes_between_members_as_percent_of_their_mean_size": 38.0}, "PBEsol against HSE06": {"on_each_member's_sign": {"agree": 5, "disagree": 0}, "on_each_pair's_order": {"agree": 8, "disagree": 0, "too_close_to_tell": 2}, "mean_difference": -0.586, "mean_absolute_difference_as_percent_of_the_mean_size": 13.2, "mean_absolute_difference_in_changes_between_members_as_percent_of_their_mean_size": 20.8}}}]}